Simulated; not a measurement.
{"property": "nucleation of a metal on a surface: a small cluster, flat against heaped", "metal": "Ir", "atoms": 2, "substrate": "Si(111), with one CH₃ on each top Si atom", "series": ["Ir clusters on Si(111), with one CH₃ on each top Si atom, by the number of atoms", "Clusters of 2 atoms on Si(111), with one CH₃ on each top Si atom, by the metal", "Clusters of 2 Ir atoms, by the substrate"], "slab": "The slab was cut from the bulk crystal, with 3 bilayers and an H-capped back. The lowest bilayer and its H are held. Its cell has 99 atoms. A cluster on top may be only metastable, and bindings can't be compared between metals here.", "method": "Plane-wave PAW DFT, with a dipole correction, a 2×2 k-mesh and 0.03 eV of Gaussian smearing, from which the energies are extrapolated to none. r²SCAN+rVV10 (cutoff 570 eV) chose the structures. PBEsol (510 eV) and rev-vdW-DF2 (510 eV) relaxed those again wherever they give a value, with no wider search. All are on r²SCAN+rVV10's lattice. HSE06+D3(BJ) (510 eV) gives single points on r²SCAN+rVV10's structures. In the DFT code each final energy had a search for lower electronic states with collinear spins, which doesn't try every magnetic order. There is no spin–orbit, zero-point or thermal term, and no vibrations were calculated. The free atom is in each method's lowest state, which needn't be the real atom's.", "search": "The learned potentials PET-MAD-S v1.6.0 and PET-OMat-S v1.0.0 (with D3) and a third one relaxed 422 random, grown and altered starts, some of them as deep as the lone adatom, and any that split or came within 4.3 Å of its periodic image was dropped. r²SCAN+rVV10 at 450 eV on a 1×1 k-mesh shifted off Γ began to relax 29 of their low structures, and went on with 12, of which 5 had the full settings. A potential also chose some of the relaxations' steps, but every structure here ends on DFT's own forces (at most 0.06 eV/Å, or 0.08 in the other relaxed methods). The lone adatom was relaxed from a structure that another search had found.", "definitions": "A cluster is heaped if an atom sits on top of others, or stands over 1.2 Å above one and clearly further from the slab, so an upright one counts. Any other is called flat, and can be tilted, puckered or even three-dimensional. Either may be a saddle. One under which a bond of the slab has parted counts apart, as reacted. Reactions, alloying and defects weren't searched for. But for their difference, the energies are of the lower of flat and heaped, and a positive binding is a gain.", "known_errors": "This method missed our own marks against measurements. In r²SCAN+rVV10, dimers' binding on metals had a median error of 47% (0.09 eV; always guessing the measured median gives 34%), too strong in 6 of 14, with the right sign in 10 of 11 changes over 0.1 eV. Lone atoms' binding, nearly all on metals, had a median error of 26% (0.53 eV; always guessing the measured median gives 15%), too strong in 21 of 26, with the right sign in 48 of 62 changes over 0.1 eV. Whether the flat cluster of six is the lower gave the observed wetting in 50 of 59 pairs, and wrongly said 'wets' in 9 and 'does not wet' in 0, while guessing that metals alone are wetted gets 50. No nitride, silica or passivated face was among these. A search of twice the effort from another seed, on 25 random pairs of this sort, ended over 0.1 eV lower for 8 of 129 structures and as much higher for 1 (by at most 1.2 eV, or 11% of that one's binding against free atoms). It found 6 forms that the first hadn't, and missed 3. With a denser mesh (and a metal one layer thicker) or a wider sheet, the binding per atom of 12 clusters of four against free atoms moved by at most 0.09 eV (2%). Heaped less flat moved by at most 0.11 eV (10% of its mean size), but for one case whose new search missed the lowest heap, by 2.0 eV.", "doubts": ["Some of these results are doubtful; see the notes after them."], "forms_not_found": {"flat": "Of the flat structures that r²SCAN+rVV10 followed, 7 became heaped and 4 reacted with the surface."}, "structures_in_r²SCAN+rVV10": {"surface_cell_ang": [[11.53, 0.0], [-5.77, 9.99]], "heaped": {"shape": "a line", "raised_atoms": 1, "distances_between_neighbours_ang": [2.22], "each_atom's_nearest_in_the_slab_ang": ["H 3.73", "H 2.10, H 2.13, C 2.42"], "heights_over_the_clean_slab's_highest_atom_but_H_ang": [4.06, 2.07], "largest_move_of_a_slab_atom_but_H_ang": 0.08, "bader_charge_e": -0.06, "atoms'_Hirshfeld_moments_muB": [2.2, 1.6], "moment_of_the_cell_muB": 4.0, "highest_filled_and_lowest_empty_level_on_the_mesh_from_the_vacuum_eV": [-4.5, -3.84], "binding_within_the_cluster_lifted_off_and_frozen_eV": 4.1, "binding_of_that_frozen_cluster_to_the_slab_eV": 0.88, "distance_to_its_periodic_image_ang": 10.7, "atoms_from_its_middle_ang": ["Ir -0.22 -0.45 0.99", "Ir 0.22 0.45 -0.99"], "nearest_slab_atoms_ang": ["H -0.35 1.38 -2.78", "H 1.36 0.64 -2.79", "C 0.71 1.49 -3.12", "H -0.88 -1.00 -2.63", "H 1.12 2.42 -2.74", "H -2.52 0.65 -2.65", "H 1.59 -1.98 -2.66"]}, "reacted": {"shape": "a line", "distances_between_neighbours_ang": [2.71], "each_atom's_nearest_in_the_slab_ang": ["Si 2.21, Si 2.33, Si 2.34, Si 2.41", "Si 2.23, Si 2.30, Si 2.31, Si 2.31"], "heights_over_the_clean_slab's_highest_atom_but_H_ang": [-1.89, -2.07], "slab_bonds_parted": {"Si–Si": 4}, "largest_move_of_a_slab_atom_but_H_ang": 1.98, "atoms'_Hirshfeld_moments_muB": [0.0, 0.0], "moment_of_the_cell_muB": 0.0, "highest_filled_and_lowest_empty_level_on_the_mesh_from_the_vacuum_eV": [-3.65, -3.2], "distance_to_its_periodic_image_ang": 9.0, "atoms_from_its_middle_ang": ["Ir 1.28 -0.44 0.09", "Ir -1.28 0.44 -0.09"], "nearest_slab_atoms_ang": ["Si 3.22 0.48 0.60", "Si -0.15 0.40 1.83", "Si -3.06 1.71 -0.77", "Si 0.59 1.63 -0.73", "Si -1.00 -1.77 -0.71", "Si 2.89 -1.96 -0.68", "Si 0.92 -2.96 0.22", "H -3.52 0.20 2.15", "H 1.41 -2.45 2.63"]}}, "states_in_HSE06+D3(BJ)": {"heaped": {"moment_of_the_cell_muB": 4.0, "highest_filled_and_lowest_empty_level_on_the_mesh_from_the_vacuum_eV": [-4.71, -3.29]}, "clean slab": {"band_edges_from_the_vacuum_on_a_3x3_mesh_through_Gamma_eV": [-4.23, -2.56]}}, "lone_adatom": {"binding_against_the_free_atom_eV": {"r²SCAN+rVV10": 5.69, "PBEsol": 6.8, "rev-vdW-DF2": 5.74, "HSE06+D3(BJ)": 5.41}, "in_r²SCAN+rVV10": {"each_atom's_nearest_in_the_slab_ang": ["Si 2.34, Si 2.35, Si 2.36, Si 2.38, Si 2.39, Si 2.43"], "heights_over_the_clean_slab's_highest_atom_but_H_ang": [-2.41], "largest_move_of_a_slab_atom_but_H_ang": 0.25, "atoms'_Hirshfeld_moments_muB": [0.1], "moment_of_the_cell_muB": 0.5, "work_function_eV": 3.37}}, "free_atom's_unpaired_electrons": {"r²SCAN+rVV10": 3.0, "PBEsol": 3.0, "rev-vdW-DF2": 3.0, "HSE06+D3(BJ)": 3.0}, "bulk_metal_cohesive_energy_eV": {"r²SCAN+rVV10": 7.58, "PBEsol": 8.38, "rev-vdW-DF2": 7.71}, "clean_slab_in_r²SCAN+rVV10": {"band_edges_from_the_vacuum_on_a_3x3_mesh_through_Gamma_eV": [-3.96, -2.72]}, "notes_on_the_results": {"doubts": ["The lone adatom lies 2.4 Å below the slab's highest atom but H, and so in the surface or a hollow of it.", "In r²SCAN+rVV10 the lone adatom has sunk into the surface, while 2 of the 2 atoms of the cluster that the energies use lie over 1.5 Å higher. So its bindings against lone adatoms include the cost of bringing those up, and don't say how atoms bind when they meet on top of the surface.", "With 2 Ir, a flat structure that was about 2.3 eV lower on the rough settings didn't keep that form as it was relaxed further. So the heaped one that is left lies high, and the energies that would rest on it are left out.", "With 2 Ir a reacted structure lies lower in r²SCAN+rVV10, so the intact ones that the energies use are only metastable."]}, "run_times": ["relaxations with a learned potential, and not DFT, 5 runs (100 to 101 atoms): 1 to 11 s each on one shared H100.", "search for a cluster's structures on the learned potential PET-MAD-S v1.6.0, 2 runs (100 to 101 atoms): 831 to 885 s each on 8 vCPUs (AMD EPYC).", "search for a cluster's structures on the learned potential PET-OMat-S v1.0.0, 2 runs (100 to 101 atoms): 869 to 1,036 s each on 8 vCPUs (AMD EPYC).", "r²SCAN+rVV10 points of a first look at a cluster (first steps chosen on PET-MAD-S v1.6.0, corrected to them), in the DFT code, 5 runs (100 to 101 atoms): 139 to 373 s each on 8 vCPUs (AMD EPYC).", "r²SCAN+rVV10 points of a first look at a cluster (first steps chosen on PET-OMat-S v1.0.0, corrected to them), in the DFT code, 16 runs (100 to 101 atoms): 99 to 890 s each on 8 vCPUs (AMD EPYC, Intel Xeon).", "r²SCAN+rVV10 points of a first look at a cluster, in the DFT code, 11 runs (100 to 101 atoms): 120 to 905 s each on 8 vCPUs (AMD EPYC, Intel Xeon).", "r²SCAN+rVV10 points that relax a cluster (first steps chosen on PET-OMat-S v1.0.0, corrected to them), in the DFT code, 6 runs (100 to 101 atoms): 81 to 1,530 s each on 8 vCPUs (AMD EPYC, Intel Xeon).", "r²SCAN+rVV10 points that relax a cluster, in the DFT code, 3 runs (100 to 101 atoms): 55 to 166 s each on 8 vCPUs (AMD EPYC).", "r²SCAN+rVV10 points that relax a cluster (first steps chosen on PET-MAD-S v1.6.0, corrected to them), in the DFT code, 2 runs (101 atoms): 71 to 439 s each on 8 vCPUs (AMD EPYC, Intel Xeon).", "r²SCAN+rVV10 points that relax a cluster, with the search for lower states, in the DFT code, 3 runs (100 to 101 atoms): 167 to 752 s each on 16 vCPUs (AMD EPYC).", "r²SCAN+rVV10 points that relax a cluster, with the search for lower states (first steps chosen on PET-MAD-S v1.6.0, corrected to them), in the DFT code, 2 runs (101 atoms): 307 to 711 s each on 16 vCPUs (AMD EPYC, Intel Xeon).", "search for a cluster's structures at the lone adatom's depth, on the learned potential PET-MAD-S v1.6.0, 4 runs (101 atoms): 122 to 209 s each on 16 vCPUs (AMD EPYC, Intel Xeon).", "search for a cluster's structures at the lone adatom's depth, on the learned potential PET-OMat-S v1.0.0, 4 runs (101 atoms): 87 to 167 s each on 16 vCPUs (AMD EPYC, Intel Xeon).", "r²SCAN+rVV10 points of a first look at a cluster (first steps chosen on PET-OMat-S v1.0.0, corrected to them), in the DFT code, 3 runs (101 atoms): 19 to 30 s each on one H100.", "r²SCAN+rVV10 points of a first look at a cluster (first steps chosen on PET-MAD-S v1.6.0, corrected to them), in the DFT code, 5 runs (101 atoms): 27 to 70 s each on one H100.", "r²SCAN+rVV10 points that relax a cluster (first steps chosen on PET-MAD-S v1.6.0, corrected to them), in the DFT code, 2 runs (101 atoms): 18 to 23 s each on one H100.", "r²SCAN+rVV10 points that relax a cluster (first steps chosen on PET-OMat-S v1.0.0, corrected to them), in the DFT code (101 atoms): 15 s on one H100.", "r²SCAN+rVV10 points that relax a cluster, with the search for lower states (first steps chosen on PET-MAD-S v1.6.0, corrected to them), in the DFT code (101 atoms): 51 s on one H100.", "PBEsol points that relax a cluster, with the search for lower states, in the DFT code (101 atoms): 236 s on 16 vCPUs (AMD EPYC).", "rev-vdW-DF2 points that relax a cluster, with the search for lower states, in the DFT code (101 atoms): 300 s on 16 vCPUs (AMD EPYC).", "HSE06+D3(BJ) single point of a cluster on its slab, with the search for lower states, in the DFT code, 2 runs (100 to 101 atoms): 44 to 123 s each on one H200.", "r²SCAN+rVV10 single points of a cluster lifted off its slab, with the search for lower states, in the DFT code (2 atoms): 151 s on 8 vCPUs (Intel Xeon).", "r²SCAN+rVV10 relaxation of a clean slab (99 atoms): 93 s on 16 vCPUs (AMD EPYC).", "test of whether clusters break a slab's bonds, on the learned potential PET-MAD-S v1.6.0 (103 atoms): 303 s on 4 vCPUs (AMD EPYC).", "test of whether clusters break a slab's bonds, on the learned potential PET-OMat-S v1.0.0 (103 atoms): 274 s on 4 vCPUs (AMD EPYC).", "drawing of a cluster's random starts, 14 runs (100 to 105 atoms): 2 to 3 s each on 4 vCPUs (AMD EPYC).", "r²SCAN+rVV10 points that relax a cluster, with the search for lower states (first steps chosen on PET-OMat-S v1.0.0, corrected to them), in the DFT code (100 atoms): 350 s on 16 vCPUs (AMD EPYC).", "PBEsol relaxation of a clean slab, 2 runs (99 atoms): 16 to 75 s each on 16 vCPUs (AMD EPYC).", "PBEsol points that relax a cluster, with the search for lower states (first steps chosen on PET-OMat-S v1.0.0, corrected to them), in the DFT code (100 atoms): 151 s on 16 vCPUs (Intel Xeon).", "rev-vdW-DF2 relaxation of a clean slab, 2 runs (99 atoms): 27 to 80 s each on 16 vCPUs (AMD EPYC).", "rev-vdW-DF2 points that relax a cluster, with the search for lower states (first steps chosen on PET-OMat-S v1.0.0, corrected to them), in the DFT code (100 atoms): 148 s on 16 vCPUs (AMD EPYC).", "r²SCAN+rVV10 points that relax a cluster, with the search for lower states, in the DFT code (100 atoms): 32 s on one H100.", "PBEsol points that relax a cluster, with the search for lower states, in the DFT code (100 atoms): 19 s on one H100.", "rev-vdW-DF2 points that relax a cluster, with the search for lower states, in the DFT code (100 atoms): 24 s on one H100.", "HSE06+D3(BJ) single point of a cluster on its slab, with the search for lower states, in the DFT code (100 atoms): 55 s on one H100.", "r²SCAN+rVV10 single point of a clean slab, with the search for lower states, in the DFT code (99 atoms): 168 s on 16 vCPUs (Intel Xeon).", "r²SCAN+rVV10 states of a free atom in the DFT code (1 atoms): 242 s on 8 vCPUs (AMD EPYC).", "r²SCAN+rVV10 relaxation of a bulk metal in the DFT code (1 atoms): 12 s on 8 vCPUs (AMD EPYC).", "r²SCAN+rVV10 single point of a clean slab, for its band edges, in the DFT code (99 atoms): 9 s on one H200.", "PBEsol single point of a clean slab, with the search for lower states, in the DFT code (99 atoms): 69 s on 16 vCPUs (AMD EPYC).", "PBEsol states of a free atom in the DFT code (1 atoms): 33 s on 8 vCPUs (AMD EPYC).", "PBEsol relaxation of a bulk metal in the DFT code (1 atoms): 8 s on 8 vCPUs (AMD EPYC).", "rev-vdW-DF2 single point of a clean slab, with the search for lower states, in the DFT code (99 atoms): 63 s on 16 vCPUs (AMD EPYC).", "rev-vdW-DF2 states of a free atom in the DFT code (1 atoms): 81 s on 8 vCPUs (AMD EPYC).", "rev-vdW-DF2 relaxation of a bulk metal in the DFT code (1 atoms): 10 s on 8 vCPUs (AMD EPYC).", "HSE06+D3(BJ) single point of a clean slab, with the search for lower states, in the DFT code (99 atoms): 29 s on one H100.", "HSE06+D3(BJ) states of a free atom in the DFT code (1 atoms): 86 s on 8 vCPUs (AMD EPYC).", "HSE06+D3(BJ) single point of a clean slab, for its band edges, in the DFT code (99 atoms): 12 s on one H200."]}